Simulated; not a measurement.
{"film": "amorphous In–Ga–Zn oxide (In:Ga:Zn = 3:1:1)", "defect": "an added N₂ molecule", "series": "N₂ molecules in amorphous In–Ga–Zn oxide (In:Ga:Zn = 3:1:1), from site to site", "method": "Plane-wave PAW DFT in our DFT code, at the one k-point (¼, ¼, ¼) and at the film's own fixed lattice. r²SCAN found the structures, with the middle of a smooth cutoff at 330 eV in the searches and then at 540 eV. HSE06, DD-PBE0 and HISS are single points at those structures, at 510 eV. DD-PBE0 has 1/ε∞ = 0.26 of exact exchange, by the film's calculated ε∞, and HISS is a double range-separated hybrid. An even number of electrons was relaxed without spin, and then tested for a lower magnetic state in r²SCAN, but not in the hybrids. \"HSE06, relaxed\" is no single point, but has each structure converged again in HSE06. At each charge DFT relaxed starting structures about the site. Where a first round of those gave a form of the wanted sort, with an even number of electrons, a learned potential proposed more. The lowest form of that sort was taken, which needn't be the lowest in the cell. Where hops were searched, it then settled, step by step, into any lower minimum that it reaches with its charge kept, either over less than 0.2 eV or, if that minimum is no hop away, by a way no higher than its lowest hop. The film wasn't annealed about it. Only whole, neutral N₂ was searched. The first starts lay within about 3.5 Å of the chosen O, and were followed wherever they relaxed to. No dispersion correction was added, which would lower a molecule's energy in the film. Its turning and rattling are treated as harmonic vibrations, which is crude in a wide void. A hop moves the defect by over 1.5 Å, or changes which anions are bonded to each other. It keeps its charge all the way, and in r²SCAN has a barrier back of at least 0.15 eV. Ways on which the charge leaves for a band weren't aimed at, and don't count. A hop may only cross the void that it's in, and leaving that can take several times as much, so the lowest doesn't show how mobile it is. It starts beside its cell's widest void, so the barriers to leaving that are probably higher than those between narrower places. A hop's barrier is r²SCAN's highest saddle over the start, with no zero-point energy or correction for images. Where it has several, those within 0.1 eV of that one were tested too, and some lower ones, as where its prefactor is large. Its rate adds the waiting time over any of them that lengthens the wait by a quarter or more in some method. An untested one may still be the slowest. A rate is along that one way, and counts no time in any minimum but the start. A hop's end may fall further. A single hop may be undone, so these aren't the activation energies of diffusion. Climbing-image nudged elastic bands (NEBs) ran towards the likeliest neighbouring minima. A saddle was sought at each hump, and any that converged was relaxed down both sides, until saddles, or NEBs with no hump, joined the two ends, or a few rounds had run. The lowest hops found are given, with each sort of end in turn. Rates are from harmonic transition-state theory with quantum modes and no thermal expansion, times Skodje and Truhlar's tunnelling factor for a parabolic barrier. A prefactor is one saddle's rate divided by exp(−barrier/kT), so it includes the zero-point energy, which the barrier leaves out. Every method's rate has r²SCAN's prefactor, in which any other mode within 15 cm⁻¹ of zero counts as 15. The modes are the whole cell's, at the lower cutoff. Structures and charges are r²SCAN's. A way that was still unjoined after a few rounds of NEBs was dropped, unless those put it under every joined hop, in which case more were run. In, Ga and Zn count as bonded to O, F or N within 2.65, 2.35 and 2.5 Å, and to Cl within 0.35 more. Two anions are bonded within 2.1 Å, or 2.3 with Cl. A metal's count of O leaves out an added O₂. Its bond to O is broken or made if it passes that length by 0.15 Å on both sides.", "film's_making": "The film is modelled by 8 cubic, periodic and stoichiometric cells of 168 atoms, with no surface and no hydrogen of their own. A learned potential cooled each from a melt, at 10 K/ps from 1,900 to 700 K, at no pressure. r²SCAN relaxed the cells to zero pressure, though a cube keeps a shear stress of about 1 GPa, and aged them: it put a vacancy (neutral, and +2) or a proton at each O, or a hydride beside each metal atom, relaxed, undid that and relaxed again, and kept any form that was over 0.04 eV lower with no O–O or metal–metal bond. A wider search can still find lower ones. A sputtered or ALD film isn't made so, and its structure may differ.", "known_errors": "At 14 sites of seven such defects in two compositions, r²SCAN's search was repeated with about twice the starts and paths. Two, of F and Cl in an O's place, found lower starts and hadn't ended. Of the others' 14 lowest barriers, eight stayed within 0.05 eV, and six fell, by 3 to 23%, so a lower hop is often missed. Converged again in cells four times as large, in r²SCAN at the lower cutoff, 13 barriers moved by 0.06 eV (root mean square; 4% of their mean), and one of them by about 20%. Another, which moves 26 atoms, didn't converge there. At the same structures, 94 r²SCAN barriers, none of them O₂'s, differed in VASP by 0.05 eV (root mean square; 4% of their mean), and the oxide ion's by 9%. Against the RPA at the same structures, 131 barriers of F, Cl, N₂ and the oxide ion differed by 8% in r²SCAN, 4% in HSE06, 5% in DD-PBE0 and 14% in HISS (root mean squares, over their mean of 1.3 eV). These defects' prefactors weren't tested, and nor was the harmonic approximation.", "lab_check": "We know of no measured barrier or rate that is surely this defect's, so these values are unchecked.", "cell": {"atoms": "In42 Ga14 Zn14 O98", "side_Å": 13.01, "film's_density_g/cm³": 6.27}, "site": "cell 4, site 103, an O that was chosen beside its cell's widest void", "charges": [{"charge": "0", "start": {"it_is": "an N₂ molecule", "bonds": ["N–N at 1.094 Å"], "its_anions": [{"atom": "N", "its_metals_(and_how_many_O_each_has)": "none", "Bader_charge_e": -0.08}, {"atom": "N", "its_metals_(and_how_many_O_each_has)": "none", "Bader_charge_e": 0.0}]}, "search": "12 relaxations at neighbouring places, 17 NEBs and 5 saddles, some of which may be the same", "hops": [{"hop": "N₂ moves to another place", "its_move_Å": 3.81, "saddles_on_the_way": 1, "film's_change": {"furthest_move": "N by 3.94 Å", "move_over_0.5_Å": "2 N, 3 O, 2 Zn and 1 Ga", "bonds_broken": "1 In–O and 2 Zn–O", "bonds_made": "4 In–O, 2 Ga–O and 3 Zn–O"}, "saddle": {"its_unstable_mode_moves_most": "O", "bonds": ["N–N at 1.100 Å"], "its_anions": [{"atom": "N", "its_metals_(and_how_many_O_each_has)": "Zn at 2.40 Å (4 O)", "Bader_charge_e": -0.06}, {"atom": "N", "its_metals_(and_how_many_O_each_has)": "Zn at 2.18 Å (3 O)", "Bader_charge_e": -0.07}], "moving_O's_metals": "Ga at 1.79 Å (4 O), Zn at 1.92 Å (3 O), In at 2.29 Å (6 O)", "atoms_within_3.5_Å_of_the_moving_O_xyz": "O 0.00 0.00 0.00; Ga -0.10 1.46 -1.03; Zn 1.61 -0.92 0.49; In -1.96 0.29 1.14; O -0.56 -0.81 2.33; N 1.98 -0.40 -1.59; O -1.94 1.63 -0.54; O 0.68 2.68 0.20; N 1.31 -0.81 -2.36; In 0.82 1.54 2.29; O 0.99 -2.79 0.38; O 2.44 0.21 1.81; O -2.98 -1.33 0.24; O -1.23 2.19 2.26; O 0.31 2.07 -2.68", "imaginary_wavenumber_cm⁻¹": 65}, "end": {"it_is": "an N₂ molecule", "bonds": ["N–N at 1.099 Å"], "its_anions": [{"atom": "N", "its_metals_(and_how_many_O_each_has)": "Zn at 2.38 Å (4 O)", "Bader_charge_e": -0.07}, {"atom": "N", "its_metals_(and_how_many_O_each_has)": "none", "Bader_charge_e": -0.05}]}, "end_over_the_start_eV": {"r²SCAN": 2.95, "HSE06": 3.12, "DD-PBE0": 3.13, "HISS": 3.3, "HSE06, relaxed": 3.12}, "barrier_eV": {"r²SCAN": 3.14, "HSE06": 3.39, "DD-PBE0": 3.41, "HISS": 3.71, "HSE06, relaxed": 3.35}, "barrier's_range_across_methods": {"eV": 0.57, "percent_of_their_mean": 17}, "zero-point_change_eV": -0.05, "rates": {"100 °C": {"prefactor_THz": 86.0, "log10_of_the_rate_per_second": {"r²SCAN": -28.5, "HSE06": -31.8, "DD-PBE0": -32.1, "HISS": -36.1, "HSE06, relaxed": -31.3}, "range_in_decades": 7.7}, "250 °C": {"prefactor_THz": 72.0, "log10_of_the_rate_per_second": {"r²SCAN": -16.4, "HSE06": -18.8, "DD-PBE0": -19.0, "HISS": -21.9, "HSE06, relaxed": -18.4}, "range_in_decades": 5.5}, "400 °C": {"prefactor_THz": 66.0, "log10_of_the_rate_per_second": {"r²SCAN": -9.7, "HSE06": -11.5, "DD-PBE0": -11.7, "HISS": -13.9, "HSE06, relaxed": -11.2}, "range_in_decades": 4.3}}}], "barriers_of_the_other_hops_that_were_found,_in_r²SCAN_at_the_lower_cutoff_eV": [3.39]}], "note_on_the_runs": "A run of rough relaxations has up to four, with the time of all and the steps of the longest.", "run_times": ["rough r²SCAN relaxations of a search, in our DFT code, 3 runs (170 atoms): 790 to 1,113 s each on 4 vCPUs (AMD EPYC, Intel Xeon).", "rough r²SCAN bands, with their saddles and descents, in our DFT code, 17 runs (170 atoms): 343 to 6,397 s each on 4 vCPUs (AMD EPYC, Intel Xeon).", "r²SCAN saddle search and single point, in our DFT code (170 atoms): 332 s on 8 vCPUs (AMD EPYC).", "single points in HSE06, DD-PBE0, HISS, with the search for lower states, in our DFT code, 2 runs (170 atoms): 44 to 56 s each on one H100.", "HSE06 saddle search and single point, in our DFT code (170 atoms): 60 s on one H100.", "r²SCAN relaxation and single point, in our DFT code (170 atoms): 219 s on 8 vCPUs (AMD EPYC).", "HSE06 relaxation and single point, in our DFT code (170 atoms): 30 s on one H100.", "the whole cell's rough r²SCAN force constants, by finite differences, in our DFT code, 2 runs (170 atoms): 219 to 235 s each on one H100."]}